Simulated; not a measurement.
{"series": "Wet etching of Ti(OH)₃–OTi(OH)₃ by H₃PO₄", "what_changes": "the number of explicit waters", "about": "These values are gathered from the members' own records, and the series may have further members that aren't given here. A pair of members is compared in the methods that have both. The methods disagree on it if two put it in opposite orders, each by more than any stated margin, and it's otherwise too close to tell if one is within that margin. Signs are counted likewise. A percentage is null where the mean size is within the margin. Agreement between methods doesn't show that they're right.", "quantities": [{"quantity": "the free-energy barrier at 25 °C, in kJ/mol, as the largest rise from the separate reactants, their complex or an intermediate", "methods_and_checks": ["Each cluster is a free molecule, whose name gives the bond that breaks after a dash, or as atoms 1 and 2 of its SMILES, and one step's rate isn't a film's etch rate. The functionals' values are def2-TZVPD single points by PySCF 2.15.1, in SMD water unless another continuum is named, on B3LYP-D4's structures, which a learned potential proposed, and with B3LYP-D4's vibrations. Any CCSD(T) is Psi4 1.11's DLPNO, with MP2's correction to the basis limit and ωB97M-V's solvation. The separate reactants are the cluster alone, and the etchant with its waters, each at 1 mol/L but for water, which is pure. Every method's barrier is along the path whose top is the lowest found by ωB97M-V, though it may start from a minimum beside that path, and every method's highest free energy is on that same path, which needn't be the lowest by the other methods. These calculations missed their check against measurements. ωB97M-V's barriers are 13 kJ/mol (17%) off on average for molecules in water, and order 49 of 53 clearly different pairs rightly, but its differences are about as far off as the measured ones are large. Against films' etch rates it's 27 kJ/mol (30%) off for Si, Ge and their compounds, and 44 (54%) too low for metals' oxides. It orders only 24 of 35 clear pairs of films rightly, and wrongly makes nitride faster than silica in dilute HF, and Ge slower than Si in H₂O₂.", "A metal starts with at most four neighbours here, fewer than it has in many solids, and so may react far more easily than its film. Its levels include its uptake of water, which is taken to be fast, so they aren't like for like with a nonmetal's. It can take up only the case's own few waters, which it shares with any second metal, so it may still have too few."], "members": [{"member": "no further water molecules", "note": "Binding first.", "ωB97M-V": 58.5, "PBE0-D3(BJ)": 60.8, "r²SCAN-D4": 57.8, "LC-ωPBE-D3(BJ)": 51.3, "ωB97M-V in C-PCM": 54.1}, {"member": "1 further water molecule", "note": "Binding first. Its record lists a doubt.", "ωB97M-V": 48.4, "PBE0-D3(BJ)": 48.7, "r²SCAN-D4": 47.0, "LC-ωPBE-D3(BJ)": 47.2, "ωB97M-V in C-PCM": 57.8}, {"member": "2 further water molecules", "note": "Binding first. Its record lists a doubt.", "ωB97M-V": 55.6, "PBE0-D3(BJ)": 55.9, "r²SCAN-D4": 56.2, "LC-ωPBE-D3(BJ)": 50.4, "ωB97M-V in C-PCM": 51.0}, {"member": "3 further water molecules", "note": "Binding first.", "ωB97M-V": 51.2, "PBE0-D3(BJ)": 39.0, "r²SCAN-D4": 44.9, "LC-ωPBE-D3(BJ)": 43.1, "ωB97M-V in C-PCM": 58.1}, {"member": "4 further water molecules", "note": "Binding first. Its record lists a doubt.", "ωB97M-V": 46.4, "PBE0-D3(BJ)": 49.8, "r²SCAN-D4": 50.3, "LC-ωPBE-D3(BJ)": 43.9, "ωB97M-V in C-PCM": 47.9}, {"member": "6 further water molecules", "note": "Binding first. Its record lists a doubt.", "ωB97M-V": 48.8, "PBE0-D3(BJ)": 46.2, "r²SCAN-D4": 44.3, "LC-ωPBE-D3(BJ)": 43.1}]}, {"quantity": "the path's highest free energy above the separate reactants at 25 °C, in kJ/mol", "methods_and_checks": ["Each cluster is a free molecule, whose name gives the bond that breaks after a dash, or as atoms 1 and 2 of its SMILES, and one step's rate isn't a film's etch rate. The functionals' values are def2-TZVPD single points by PySCF 2.15.1, in SMD water unless another continuum is named, on B3LYP-D4's structures, which a learned potential proposed, and with B3LYP-D4's vibrations. Any CCSD(T) is Psi4 1.11's DLPNO, with MP2's correction to the basis limit and ωB97M-V's solvation. The separate reactants are the cluster alone, and the etchant with its waters, each at 1 mol/L but for water, which is pure. Every method's barrier is along the path whose top is the lowest found by ωB97M-V, though it may start from a minimum beside that path, and every method's highest free energy is on that same path, which needn't be the lowest by the other methods. These calculations missed their check against measurements. ωB97M-V's barriers are 13 kJ/mol (17%) off on average for molecules in water, and order 49 of 53 clearly different pairs rightly, but its differences are about as far off as the measured ones are large. Against films' etch rates it's 27 kJ/mol (30%) off for Si, Ge and their compounds, and 44 (54%) too low for metals' oxides. It orders only 24 of 35 clear pairs of films rightly, and wrongly makes nitride faster than silica in dilute HF, and Ge slower than Si in H₂O₂.", "A metal starts with at most four neighbours here, fewer than it has in many solids, and so may react far more easily than its film. Its levels include its uptake of water, which is taken to be fast, so they aren't like for like with a nonmetal's. It can take up only the case's own few waters, which it shares with any second metal, so it may still have too few."], "members": [{"member": "no further water molecules", "ωB97M-V": 18.8, "PBE0-D3(BJ)": 16.1, "r²SCAN-D4": 11.6, "LC-ωPBE-D3(BJ)": 11.8, "ωB97M-V in C-PCM": 20.9}, {"member": "1 further water molecule", "ωB97M-V": 4.0, "PBE0-D3(BJ)": 9.1, "r²SCAN-D4": -1.9, "LC-ωPBE-D3(BJ)": 3.5, "ωB97M-V in C-PCM": 11.7}, {"member": "2 further water molecules", "ωB97M-V": 13.6, "PBE0-D3(BJ)": 21.5, "r²SCAN-D4": 10.5, "LC-ωPBE-D3(BJ)": 13.7, "ωB97M-V in C-PCM": 9.5}, {"member": "3 further water molecules", "ωB97M-V": 4.7, "PBE0-D3(BJ)": 11.4, "r²SCAN-D4": -1.5, "LC-ωPBE-D3(BJ)": 2.2, "ωB97M-V in C-PCM": 4.8}, {"member": "4 further water molecules", "PBE0-D3(BJ)": 24.1, "r²SCAN-D4": 2.5, "LC-ωPBE-D3(BJ)": 4.7, "ωB97M-V in C-PCM": 5.9}, {"member": "6 further water molecules", "ωB97M-V": -7.0, "PBE0-D3(BJ)": 10.1, "r²SCAN-D4": -8.5, "LC-ωPBE-D3(BJ)": 0.3}]}]}